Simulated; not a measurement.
{"series": "The cleavage of diamond-cubic Ge on (1 1 1), with guests on Ge sites, 1 in 4 cells", "what_changes": "the guest", "about": "These values are gathered from the members' own records, and the series may have further members that aren't given here. A pair of members is compared in the methods that have both. The methods disagree on it if two put it in opposite orders, each by more than any stated margin, and it's otherwise too close to tell if one is within that margin. Signs are counted likewise. A percentage is null where the mean size is within the margin. Agreement between methods doesn't show that they're right.", "quantities": [{"quantity": "the change in the relaxed work of separation, in eV for each guest"}, {"quantity": "the change in the peak of the rigid traction, in per cent", "methods_and_checks": ["The work of separation is the energy to part the crystal at a cut, per unit area, and so is the sum of the two new faces' energies. The rigid one moves the two sides apart with no atom relaxed, and the traction is its slope with the opening. The relaxed work's change for each guest is the guest's energy on the new face less that in the crystal, which is the segregation energy in Rice and Wang's theory of embrittlement. A negative one weakens the crystal. The number of guests is fixed, as in a fast fracture, and every cell is neutral. r²SCAN relaxed a member in VASP 6.6.1 (a patched build), and any other functional is a single point on its structures, strained to its own lattice but for HSE06 and r²SCAN+rVV10. Values of this sort haven't been checked against measurements."], "agreement": {"margin": 1.0, "all methods": {"on_each_pair's_order": {"agree": 3, "disagree": 0}}, "PBEsol against r2SCAN": {"on_each_pair's_order": {"agree": 3, "disagree": 0}, "mean_difference": 2.33, "mean_absolute_difference_as_percent_of_the_mean_size": 20.5}, "r2SCAN+rVV10 against r2SCAN": {"on_each_pair's_order": {"agree": 3, "disagree": 0}, "mean_difference": 0.967, "mean_absolute_difference_as_percent_of_the_mean_size": 8.5}}}]}